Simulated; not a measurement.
{"series": "Local modes of Mn_Ga–H_i in wurtzite GaN, by charge", "what_changes": "the charge", "about": "These values are gathered from the members' own records, and the series may have further members that aren't given here. A pair of members is compared in the methods that have both. The methods disagree on it if two put it in opposite orders, each by more than any stated margin, and it's otherwise too close to tell if one is within that margin. Signs are counted likewise. A percentage is null where the mean size is within the margin. Agreement between methods doesn't show that they're right.", "quantities": [{"quantity": "the harmonic wavenumber of the highest local vibrational mode of the defect's light atoms and their neighbours, in cm⁻¹", "methods_and_checks": ["Plane-wave PAW DFT in VASP, by finite displacements, in cells of 64 to 224 sites. Each method relaxes the defect itself, on one fixed lattice. A mode counts as local only outside the host's phonon bands, so a defect with none may still vibrate faster than one whose mode lies in a gap between them. Another method's value is for the mode that is highest in r²SCAN, though it may not be that method's own highest. It's r²SCAN's value times their ratio, which may be from a smaller cell or fewer k-points. A small v is a vacancy. For modes of H, r²SCAN passed a check against 43 measured lines, mostly stretches, in Si, Ge, III–V and II–VI compounds and oxides. Taking the anharmonic fundamental where one is given, it was 3.3% off on average and 12% at worst, and its changes between defects in one host were 15% off, with the right sign in all 61 that were over 3%. Ten of those stretches have only a harmonic value, which was 5% too high on average. With the same anharmonic shifts, HSE06 was about 4% off (mostly too high), PBEsol 6% (mostly too low) and RPBE 3%."], "members": [{"member": "0", "note": "In r²SCAN it lies 358% above the host's phonon bands. The light atom with the largest share is H (94%), which is nearest to N at 1.02 Å and Mn at 1.89 Å.", "r²SCAN": 3399.0, "HSE06": 3546.0, "PBEsol": 3220.0, "RPBE": 3321.0}, {"member": "+1", "note": "In r²SCAN it lies 360% above the host's phonon bands. The light atom with the largest share is H (94%), which is nearest to N at 1.02 Å and Mn at 1.92 Å.", "r²SCAN": 3413.0, "HSE06": 3551.0, "PBEsol": 3238.0, "RPBE": 3334.0}], "agreement": {"margin": 10.0, "all methods": {"on_each_member's_sign": {"agree": 2, "disagree": 0}, "on_each_pair's_order": {"agree": 0, "disagree": 0, "too_close_to_tell": 1}}, "HSE06 against r²SCAN": {"on_each_member's_sign": {"agree": 2, "disagree": 0}, "on_each_pair's_order": {"agree": 0, "disagree": 0, "too_close_to_tell": 1}, "mean_difference": 142.0, "mean_absolute_difference_as_percent_of_the_mean_size": 4.2, "mean_absolute_difference_in_changes_between_members_as_percent_of_their_mean_size": 64.3}, "PBEsol against r²SCAN": {"on_each_member's_sign": {"agree": 2, "disagree": 0}, "on_each_pair's_order": {"agree": 1, "disagree": 0}, "mean_difference": -177.0, "mean_absolute_difference_as_percent_of_the_mean_size": 5.2, "mean_absolute_difference_in_changes_between_members_as_percent_of_their_mean_size": 28.6}, "RPBE against r²SCAN": {"on_each_member's_sign": {"agree": 2, "disagree": 0}, "on_each_pair's_order": {"agree": 1, "disagree": 0}, "mean_difference": -78.5, "mean_absolute_difference_as_percent_of_the_mean_size": 2.3, "mean_absolute_difference_in_changes_between_members_as_percent_of_their_mean_size": 7.1}}}]}